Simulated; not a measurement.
{"subject": "Diffusion of N as an interstitial along the coincidence interface of tetragonal MoSi2(110) with β-Si3N4(0001)", "series": ["Interstitials diffusing along the coincidence interface of tetragonal MoSi2(110) with β-Si3N4(0001), in which the moving element changes", "Diffusion of N as an interstitial along interfaces of MoSi2 (C11b), in which the liner or cap changes"], "method": "Plane-wave PAW r²SCAN, at a cutoff of 510 eV, with no spin–orbit coupling, zero-point energy, tunnelling or entropy. The periodic cell has 110 sites and one defect, 7.8 Å from its images. Its size is fixed, as are the atoms at its second interface, 13.6 Å away through the MoSi2 and 12.1 Å on the other side. The perfect crystal's cell has 81 sites, and meshes that are about as dense. The perfect crystal's lowest form was also relaxed in r²SCAN in a cell of 432 sites. That changes its lowest energy by -0.02 eV in r²SCAN, -0.02 eV in PBEsol and -0.03 eV in RPBE, and the segregation energies count from there. The perfect crystal's barriers are still the smaller cell's. A learned potential proposed the defect's forms and the hops between them, some of several atoms at once, from 4.5 Å into the MoSi2, where heights are negative, to 1.0 Å beyond the interface. The guest wasn't tried on the sites of the Si3N4 or inside that, where it may lie lower. An optimiser of ours then relaxed on r²SCAN's forces the forms that might be lowest, and the forms and saddles of the lowest routes, aiming at 0.03 eV/Å, on 6 k-points and with a Gaussian smearing of 0.25 eV. Those runs had no spin. For some lesser hop it found only a path that stays under the route's top, and no saddle. Hops in which atoms pass from site to site in a ring round the cell, or that take an antisite about half its width from the rest of the defect, were left out. Each relaxed hop was traced from end to end, in steps that move no atom by more than about 1 Å, so a short one may have no points but its ends and its top. No frequencies were calculated. Each energy is a single point on 42 k-points, with a search for lower electronic states, extrapolated from a smearing of 0.15 eV. There the program solves a few k-points and interpolates to the rest, and the search's trials take a coarser mesh. The other methods are such single points on r²SCAN's deciding structures, on 42 k-points, scaled to their own volume of MoSi2: PBEsol (480 eV, lengths × 0.9978) and RPBE (480 eV, lengths × 1.0101). Lengths, charges and moments are r²SCAN's. A route is a chain of hops that carries N on without end, at least partly along the named direction, and its migration barrier is its highest point over that defect's lowest form. Each migration barrier counts from the lowest state in its own cell, so where the interface binds the mover it can have a higher one than the crystal and still carry more.", "known_errors": "In random cases without a gap, a second search, twice as hard and on another potential, changed the easiest direction's value by 0.03 eV on average (2% of the mean value), and by over 0.1 eV in 4 of 32, and the other direction's by 0.02 eV on average (1% of the mean value), and by over 0.1 eV in 3 of 32. In tests, mostly of metals' grain boundaries, a new search in a cell of about twice the area changed the easiest direction's value by 0.15 eV on average (8% of the mean value), and by over 0.1 eV in 7 of 12, and the other direction's by 0.13 eV on average (6% of the mean value), and by over 0.1 eV in 3 of 11. One ordered boundary or interface at 0 K isn't a real one, which is more disordered and has many routes. In MoSi2 and WSi2 a defect's energy can converge slowly with the cell's size. So a weak binding's sign may differ at a lower coverage. ", "lab_check": "This sort missed its lab check, of activation energies along wires' interfaces. Differences between liners or caps were off by 0.39 eV, or 128% of their measured size. Real liners and caps are often amorphous, and ours are crystals.", "clean_interface": {"method": "r²SCAN", "surface_cells_of_wire_and_partner": [3, 1], "angle_between_their_shortest_lattice_vectors_deg": 29.9, "wire_strain_percent": 0, "partner_principal_strains_percent": [3.1, 2.8], "wire_thickness_A": 13.6, "partner_thickness_A": 12.1, "wire_atoms_in_a_full_layer": 9, "wire_atoms_added_at_the_interface": 0, "wires_outer_layers": [{"atoms": 9, "spacing_from_the_partners_first_layer_A": 2.05}], "pairs_across_the_interface": {"Mo-N": {"shortest_A": 2.8}, "Mo-Si": {"shortest_A": 2.46, "within_3.18_A": {"pairs_per_nm2": 5.6, "mean_A": 2.51}}, "Si-N": {"shortest_A": 1.77, "within_2.18_A": {"pairs_per_nm2": 7.5, "mean_A": 1.89}}, "Si-Si": {"shortest_A": 2.51, "within_2.66_A": {"pairs_per_nm2": 7.5, "mean_A": 2.57}}}, "work_of_parting_one_layer_within_the_wire_J_m2": 3.57, "found_by": "learned potentials' searches over translations and the number of the wire's formula units, with the lowest forms relaxed in r²SCAN. The orientation and termination were chosen, and the interface was kept sharp."}, "in_the_perfect_crystal": [{"defect": "N as an interstitial", "searched": {"PET-MAD": {"starts": 30, "forms": 3, "paths": 164}, "r²SCAN": {"forms": 2, "paths": 9, "further_tops_looked_at": 11}}, "forms": [{"form": "A", "N": {"neighbours_A": {"Si": [1.75, 1.76], "Mo": [2.05, 2.05]}, "next_atom_beyond_those_A": 2.48, "Voronoi_volume_A3": 8.5, "Bader_charge_e": -2.16}, "over_the_lowest_form_eV": {"r²SCAN": 0.0}}, {"form": "B", "N": {"neighbours_A": {"Si": [1.72, 1.72], "Mo": [1.97]}, "next_atom_beyond_those_A": 2.34, "Voronoi_volume_A3": 9.6, "Bader_charge_e": -2.12}, "over_the_lowest_form_eV": {"r²SCAN": 0.49}}], "main_hops": [{"hop": 1, "between_forms": ["B", "B"], "atoms_that_move_A": [["N", 0.82]], "N_at_the_top": {"neighbours_A": {"Si": [1.72, 1.72], "Mo": [2.03, 2.03]}, "next_atom_beyond_those_A": 2.87, "Voronoi_volume_A3": 9.4, "Bader_charge_e": -2.11}, "top_over_its_two_ends_eV": {"r²SCAN": [0.21, 0.21]}, "top_over_the_lowest_form_eV": {"r²SCAN": 0.7}}, {"hop": 2, "between_forms": ["A", "B"], "atoms_that_move_A": [["N", 1.56]], "N_at_the_top": {"neighbours_A": {"Si": [1.73, 1.89], "Mo": [1.97, 1.97]}, "next_atom_beyond_those_A": 2.48, "Voronoi_volume_A3": 9.0, "Bader_charge_e": -2.01}, "top_over_its_two_ends_eV": {"r²SCAN": [0.96, 0.47]}, "top_over_the_lowest_form_eV": {"r²SCAN": 0.96}}], "lowest_route_in_any_direction": {"hops_in_a_repeat": 3, "repeat_A": 3.2, "highest_hop": 2, "migration_barrier_eV": {"r²SCAN": 0.96, "PBEsol": 0.94, "RPBE": 0.87}}}], "at_the_interface": [{"defect": "N as an interstitial", "searched": {"PET-MAD": {"starts": 213, "forms": 83, "paths": 413}, "r²SCAN": {"forms": 16, "paths": 21, "further_tops_looked_at": 27}}, "forms": [{"form": "A", "N": {"height_A": -1.36, "neighbours_A": {"Si": [1.8, 1.8], "Mo": [2.13, 2.17, 2.24]}, "next_atom_beyond_those_A": 2.8, "Voronoi_volume_A3": 9.8, "Bader_charge_e": -2.09}, "over_the_lowest_form_eV": {"r²SCAN": 0.0}}, {"form": "B", "N": {"height_A": -1.25, "neighbours_A": {"Si": [1.76, 1.79]}, "next_atom_beyond_those_A": 2.18, "Voronoi_volume_A3": 10.7, "Bader_charge_e": -2.07}, "atoms_between_sites": ["N", "Si"], "over_the_lowest_form_eV": {"r²SCAN": 0.53}}, {"form": "C", "N": {"height_A": -1.27, "neighbours_A": {"Si": [1.74, 1.77]}, "next_atom_beyond_those_A": 2.18, "Voronoi_volume_A3": 10.4, "Bader_charge_e": -2.11}, "over_the_lowest_form_eV": {"r²SCAN": 0.63}}, {"form": "D", "N": {"height_A": -0.77, "neighbours_A": {"Si": [1.7, 1.73]}, "next_atom_beyond_those_A": 2.19, "Voronoi_volume_A3": 12.0, "Bader_charge_e": -2.08}, "atoms_between_sites": ["N", "Si"], "host_atoms_well_off_their_sites": 1, "over_the_lowest_form_eV": {"r²SCAN": 1.01}}, {"form": "E", "N": {"height_A": -0.49, "neighbours_A": {"Si": [1.79, 1.82, 1.85], "Mo": [2.08]}, "next_atom_beyond_those_A": 2.41, "Voronoi_volume_A3": 10.2, "Bader_charge_e": -2.25}, "over_the_lowest_form_eV": {"r²SCAN": 1.03}}, {"form": "F", "N": {"height_A": -0.35, "neighbours_A": {"Si": [1.8, 1.87, 1.93], "Mo": [2.01]}, "next_atom_beyond_those_A": 2.43, "Voronoi_volume_A3": 11.0, "Bader_charge_e": -2.18}, "atoms_between_sites": ["Mo", "N", "Si"], "host_atoms_well_off_their_sites": 1, "over_the_lowest_form_eV": {"r²SCAN": 1.66}}, {"form": "G", "N": {"height_A": -0.26, "neighbours_A": {"Si": [1.76, 1.88, 1.89], "Mo": [2.0]}, "next_atom_beyond_those_A": 2.41, "Voronoi_volume_A3": 11.0, "Bader_charge_e": -2.21, "moment_muB": 0.03}, "over_the_lowest_form_eV": {"r²SCAN": 1.69}}], "main_hops": [{"hop": 1, "between_forms": ["F", "E"], "atoms_that_move_A": [["N", 1.27]], "N_at_the_top": {"height_A": -0.34, "neighbours_A": {"Si": [1.78, 1.82], "Mo": [1.89]}, "next_atom_beyond_those_A": 2.37, "Voronoi_volume_A3": 11.6, "Bader_charge_e": -1.97}, "top_over_its_two_ends_eV": {"r²SCAN": [0.36, 1.0]}, "top_over_the_lowest_form_eV": {"r²SCAN": 2.03}}, {"hop": 2, "between_forms": ["D", "F"], "atoms_that_move_A": [["N", 1.17]], "N_at_the_top": {"height_A": -0.34, "neighbours_A": {"Si": [1.8, 1.83, 2.08], "Mo": [1.98]}, "next_atom_beyond_those_A": 2.43, "Voronoi_volume_A3": 11.7, "Bader_charge_e": -2.06}, "top_over_its_two_ends_eV": {"r²SCAN": [1.27, 0.61]}, "top_over_the_lowest_form_eV": {"r²SCAN": 2.27}}, {"hop": 3, "between_forms": ["G", "B"], "atoms_that_move_A": [["N", 1.42]], "N_at_the_top": {"height_A": -0.57, "neighbours_A": {"Si": [1.8, 1.87, 2.09], "Mo": [1.99], "N": [2.38]}, "next_atom_beyond_those_A": 2.85, "Voronoi_volume_A3": 11.7, "Bader_charge_e": -2.02}, "top_over_its_two_ends_eV": {"r²SCAN": [0.68, 1.85]}, "top_over_the_lowest_form_eV": {"r²SCAN": 2.38}}, {"hop": 4, "between_forms": ["C", "D"], "atoms_that_move_A": [["N", 2.36]], "N_at_the_top": {"height_A": -0.31, "neighbours_A": {"Si": [1.79], "Mo": [1.83]}, "next_atom_beyond_those_A": 2.09, "Voronoi_volume_A3": 12.1, "Bader_charge_e": -1.75}, "top_over_its_two_ends_eV": {"r²SCAN": [1.8, 1.42]}, "top_over_the_lowest_form_eV": {"r²SCAN": 2.43}}], "lowest_route_along_[-111]": {"hops_in_a_repeat": 13, "repeat_A": {"[-111]": 6.79, "the normal to [-111]": 3.92}, "highest_hop": 4, "migration_barrier_eV": {"r²SCAN": 2.43, "PBEsol": 2.25, "RPBE": 2.07}}, "lowest_route_along_the_normal_to_[-111]": {"hops_in_a_repeat": 13, "repeat_A": {"[-111]": 6.79, "the normal to [-111]": 3.92}, "highest_hop": 4, "migration_barrier_eV": {"r²SCAN": 2.43, "PBEsol": 2.25, "RPBE": 2.07}}}], "result": {"in the perfect crystal": {"migration_barrier_eV": {"r²SCAN": 0.96, "PBEsol": 0.94, "RPBE": 0.87}}, "along [-111]": {"migration_barrier_eV": {"r²SCAN": 2.43, "PBEsol": 2.25, "RPBE": 2.07}}, "along the normal to [-111]": {"migration_barrier_eV": {"r²SCAN": 2.43, "PBEsol": 2.25, "RPBE": 2.07}}, "segregation_energy_eV_negative_if_bound": {"r²SCAN": -4.54, "PBEsol": -3.92, "RPBE": -3.89}, "easiest_top_over_the_lowest_state_in_the_perfect_crystal_eV": {"r²SCAN": -2.12, "PBEsol": -1.67, "RPBE": -1.82}, "easiest_direction_less_the_perfect_crystal_eV": {"r²SCAN": 1.47, "PBEsol": 1.31, "RPBE": 1.21}, "agreement": "The methods agree on the sign. In r²SCAN, PBEsol and RPBE the migration barrier is higher along the interface. They span 0.26 eV, or 18% of the largest.", "with_the_segregation_energy_counted": {"about": "That difference plus the segregation energy is the change in the activation energy of the flux that this defect carries, while it's dilute and in equilibrium with the perfect crystal. A strongly bound one soon fills its sites, and then gains less. Another defect may carry more.", "easiest_direction_less_the_perfect_crystal_eV": {"r²SCAN": -3.08, "PBEsol": -2.61, "RPBE": -2.69}, "agreement": "The methods agree on the sign. In r²SCAN, PBEsol and RPBE that flux has a lower activation energy along the interface. They span 0.47 eV, or 15% of the largest."}, "log10_rates": {"about": "The common logarithm of (kT/h) exp(−E/kT), per second, with that migration barrier as E. The prefactor is assumed, and entropies and correlation are left out, so it may be off by a few powers of ten. It's for a defect that is already there.", "at_100_C": {"easiest direction": {"r²SCAN": -19.9, "PBEsol": -17.5, "RPBE": -15.1, "spread": 4.8}, "perfect crystal": {"r²SCAN": -0.1, "PBEsol": 0.2, "RPBE": 1.1, "spread": 1.2}}, "at_400_C": {"easiest direction": {"r²SCAN": -5.0, "PBEsol": -3.7, "RPBE": -2.4, "spread": 2.6}, "perfect crystal": {"r²SCAN": 6.0, "PBEsol": 6.1, "RPBE": 6.6, "spread": 0.6}}}}, "structures": {"of": "N as an interstitial, at the interface, relaxed in r²SCAN", "cell_A": [[6.7653, 3.9183, 0.0], [-6.7868, 3.9183, 0.0], [-1.0811, -1.0037, 25.6823]], "interface_at_z_A": 12.84, "symbols": "Mo Si Si Mo Si Si Mo Si Si Si Si Si N N N N Si Si Si N N N N Mo Si Si Mo Si Si Mo Si Si Mo Si Si Mo Si Si Mo Si Si Mo Si Si Mo Si Si Mo Si Si Mo Si Si Mo Si Si Mo Si Si Mo Si Si Mo Si Si Mo Si Si Si Si Si N N N N Si Si Si N N N N Si Si Si N N N N Si Si Si N N N N Si Si Si N N N N Si Si Si N N N N N", "lowest_form_A": [[5.3, 3.44, 0.5], [0.76, 0.9, 0.51], [-2.58, 1.0, 25.52], [-3.77, 3.5, 0.37], [-1.41, 4.76, 0.24], [1.74, 1.27, 25.55], [0.75, 3.45, 0.59], [3.09, 4.74, 0.55], [0.94, 5.97, 0.06], [1.09, 5.27, 22.54], [1.5, 2.25, 22.48], [3.91, 4.12, 22.48], [2.17, 3.88, 22.61], [-4.62, 2.76, 22.4], [-0.24, 2.46, 22.42], [4.63, 2.5, 22.41], [-1.15, 2.48, 23.9], [-1.73, 5.63, 23.9], [-4.08, 3.58, 23.82], [-2.33, 3.89, 23.9], [-2.3, 1.15, 23.78], [0.05, 5.4, 23.95], [2.05, 1.28, 23.81], [-0.35, 5.38, 2.66], [-4.85, 2.78, 2.62], [-0.35, 0.15, 2.63], [-2.6, 1.48, 2.7], [-0.36, 2.76, 2.68], [-2.61, 4.08, 2.54], [1.92, 1.46, 2.7], [4.18, 2.75, 2.63], [1.92, 4.07, 2.68], [0.81, 3.4, 4.91], [3.08, 4.71, 4.87], [0.8, 6.0, 4.87], [5.33, 3.4, 4.9], [0.83, 0.79, 4.87], [-1.45, 2.09, 4.91], [-3.7, 3.4, 4.89], [-1.44, 4.71, 4.85], [3.07, 2.09, 4.89], [1.97, 1.43, 7.12], [4.23, 2.72, 7.12], [1.97, 4.04, 7.14], [-0.29, 5.33, 7.11], [-4.81, 2.73, 7.11], [-0.3, 0.1, 7.14], [-2.55, 1.41, 7.12], [-0.29, 2.72, 7.16], [-2.56, 4.03, 7.14], [-3.65, 3.37, 9.32], [-1.43, 4.67, 9.37], [3.16, 2.06, 9.38], [0.84, 3.33, 9.36], [3.11, 4.65, 9.41], [0.87, 5.99, 9.37], [5.39, 3.34, 9.33], [0.86, 0.72, 9.37], [-1.41, 2.04, 9.39], [-2.56, 1.35, 11.54], [-0.62, 2.39, 12.37], [-2.55, 3.97, 11.56], [1.98, 1.44, 11.51], [4.48, 2.46, 12.2], [2.26, 3.95, 12.01], [-0.16, 5.26, 11.51], [-4.67, 2.93, 12.23], [-0.23, 0.0, 11.54], [0.84, 5.35, 13.92], [1.53, 2.2, 13.94], [3.91, 4.33, 13.92], [2.07, 3.96, 13.85], [-4.85, 2.79, 13.99], [-0.21, 2.5, 14.03], [4.48, 2.68, 13.97], [-1.34, 2.56, 15.33], [-1.79, 5.58, 15.28], [-4.18, 3.68, 15.29], [-2.44, 3.94, 15.16], [-2.39, 1.16, 15.4], [-0.05, 5.33, 15.39], [1.95, 1.39, 15.39], [1.04, 5.34, 16.76], [1.41, 2.3, 16.77], [3.87, 4.13, 16.77], [2.1, 3.92, 16.71], [-4.68, 2.86, 16.74], [-0.35, 2.5, 16.77], [-2.2, 6.42, 16.76], [-1.35, 2.48, 18.19], [-1.69, 5.53, 18.17], [-4.16, 3.72, 18.16], [-2.4, 3.91, 18.15], [-2.37, 1.04, 18.2], [0.08, 5.35, 18.21], [1.9, 1.41, 18.19], [1.09, 5.32, 19.63], [1.43, 2.28, 19.62], [3.9, 4.08, 19.62], [2.14, 3.9, 19.64], [-4.66, 2.85, 19.59], [-0.34, 2.46, 19.61], [4.64, 2.47, 19.61], [-1.31, 2.46, 21.05], [-1.65, 5.51, 21.03], [-4.12, 3.69, 21.01], [-2.36, 3.89, 21.07], [-2.35, 1.03, 21.03], [0.11, 5.32, 21.08], [1.95, 1.39, 21.03], [0.68, 3.26, 11.48]], "top_of_the_easiest_route_A": [[5.3, 3.44, 0.5], [0.76, 0.9, 0.51], [-2.58, 1.0, 25.52], [-3.77, 3.5, 0.37], [-1.41, 4.76, 0.24], [1.74, 1.27, 25.55], [0.75, 3.45, 0.59], [3.09, 4.74, 0.55], [0.94, 5.97, 0.06], [1.09, 5.27, 22.54], [1.5, 2.25, 22.48], [3.91, 4.12, 22.48], [2.17, 3.88, 22.61], [-4.62, 2.76, 22.4], [-0.24, 2.46, 22.42], [4.63, 2.5, 22.41], [-1.15, 2.48, 23.9], [-1.73, 5.63, 23.9], [-4.08, 3.58, 23.82], [-2.33, 3.89, 23.9], [-2.3, 1.15, 23.78], [0.05, 5.4, 23.95], [2.05, 1.28, 23.81], [-0.34, 5.37, 2.68], [-4.84, 2.77, 2.62], [-0.34, 0.14, 2.63], [-2.59, 1.47, 2.71], [-0.34, 2.75, 2.68], [-2.6, 4.07, 2.54], [1.94, 1.44, 2.7], [4.19, 2.74, 2.64], [1.94, 4.06, 2.68], [0.83, 3.37, 4.92], [3.1, 4.68, 4.88], [0.82, 5.98, 4.87], [5.35, 3.37, 4.91], [0.85, 0.76, 4.88], [-1.42, 2.07, 4.92], [-3.68, 3.38, 4.9], [-1.42, 4.68, 4.86], [3.09, 2.07, 4.9], [2.0, 1.38, 7.13], [4.27, 2.7, 7.15], [1.99, 3.99, 7.16], [-0.26, 5.3, 7.11], [-4.77, 2.69, 7.12], [-0.26, 0.07, 7.18], [-2.51, 1.37, 7.13], [-0.26, 2.69, 7.15], [-2.54, 3.99, 7.13], [-3.61, 3.32, 9.32], [-1.36, 4.59, 9.3], [3.17, 2.02, 9.39], [0.9, 3.31, 9.33], [3.15, 4.62, 9.44], [0.9, 5.9, 9.36], [5.44, 3.3, 9.38], [0.93, 0.69, 9.44], [-1.36, 2.0, 9.41], [-2.54, 1.32, 11.56], [-0.43, 2.63, 12.24], [-2.43, 3.96, 11.47], [2.08, 1.35, 11.55], [4.33, 2.62, 12.23], [2.02, 3.93, 11.84], [-0.22, 5.11, 11.48], [-4.3, 2.96, 12.37], [-0.2, 0.31, 11.64], [0.91, 5.35, 13.98], [1.49, 2.21, 13.89], [3.82, 4.35, 13.92], [2.02, 3.98, 13.85], [-4.8, 2.76, 14.02], [-0.25, 2.52, 13.98], [4.32, 2.66, 14.01], [-1.36, 2.57, 15.29], [-1.85, 5.6, 15.28], [-4.2, 3.72, 15.32], [-2.46, 3.95, 15.17], [-2.42, 1.17, 15.39], [-0.08, 5.38, 15.36], [1.89, 1.4, 15.37], [1.01, 5.36, 16.76], [1.37, 2.31, 16.75], [3.84, 4.14, 16.76], [2.07, 3.94, 16.7], [-4.72, 2.87, 16.76], [-0.38, 2.51, 16.75], [-2.24, 6.44, 16.76], [-1.37, 2.5, 18.18], [-1.72, 5.54, 18.17], [-4.19, 3.73, 18.17], [-2.43, 3.92, 18.15], [-2.39, 1.05, 18.2], [0.05, 5.36, 18.21], [1.87, 1.43, 18.18], [1.07, 5.33, 19.63], [1.41, 2.28, 19.62], [3.89, 4.1, 19.62], [2.13, 3.9, 19.63], [-4.68, 2.86, 19.59], [-0.35, 2.47, 19.6], [4.62, 2.48, 19.61], [-1.31, 2.46, 21.04], [-1.66, 5.51, 21.03], [-4.13, 3.7, 21.01], [-2.37, 3.89, 21.07], [-2.35, 1.03, 21.03], [0.1, 5.32, 21.08], [1.94, 1.4, 21.02], [-0.37, -1.24, 12.53]]}, "run_times": ["search for forms and paths on the learned potential PET-MAD (111 atoms): 4,754 s on 16 vCPUs (AMD EPYC).", "r²SCAN relaxations of forms, paths and saddles in the DFT code, 50 runs (82 to 111 atoms): 27 to 3,532 s each on 8 vCPUs (AMD EPYC, AMD EPYC 9755, Intel Xeon, Intel Xeon 6975P-C).", "search for forms and paths on the learned potential PET-MAD, 26 runs (82 to 111 atoms): 3 to 1,228 s each on 8 vCPUs (AMD EPYC, Intel Xeon).", "r²SCAN single point, with a search for lower electronic states, in the DFT code, 18 runs (81 to 111 atoms): 309 to 1,543 s each on 8 vCPUs (AMD EPYC, AMD EPYC 9755, Intel Xeon).", "PBEsol stresses of the perfect crystal, for its lattice, in the DFT code (3 atoms): 20 s on 16 vCPUs (AMD EPYC).", "PBEsol single point, with a search for lower electronic states, in the DFT code, 8 runs (81 to 111 atoms): 153 to 402 s each on 8 vCPUs (AMD EPYC, AMD EPYC 9755, Intel Xeon).", "RPBE stresses of the perfect crystal, for its lattice, in the DFT code (3 atoms): 19 s on 16 vCPUs (AMD EPYC).", "RPBE single point, with a search for lower electronic states, in the DFT code, 8 runs (81 to 111 atoms): 123 to 423 s each on 8 vCPUs (AMD EPYC, AMD EPYC 9755).", "r²SCAN relaxation (82 atoms): 100 s on 8 vCPUs (AMD EPYC).", "rev-vdW-DF2 stresses of the perfect crystal, for its lattice, in the DFT code (3 atoms): 36 s on 16 vCPUs (Intel Xeon).", "rev-vdW-DF2 single point, with a search for lower electronic states, in the DFT code, 2 runs (81 to 82 atoms): 142 to 218 s each on 8 vCPUs (AMD EPYC, Intel Xeon).", "r²SCAN relaxation (433 atoms): 20 s on one H100.", "r²SCAN single point, with a search for lower electronic states, in the DFT code, 2 runs (432 to 433 atoms): 74 to 118 s each on one H100.", "PBEsol single point, with a search for lower electronic states, in the DFT code, 2 runs (432 to 433 atoms): 28 to 38 s each on one H100.", "RPBE single point, with a search for lower electronic states, in the DFT code, 2 runs (432 to 433 atoms): 32 to 40 s each on one H100.", "rev-vdW-DF2 single point, with a search for lower electronic states, in the DFT code, 2 runs (432 to 433 atoms): 28 to 55 s each on one H100."]}